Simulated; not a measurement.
{"property": "cleavage with guests", "host": "NiAl", "host_structure": "B2", "plane": "(1 1 0)", "guest": "Ta on Ni sites", "coverage": "2.16 per nm², which is 1 in 4 of the plane's own cells", "series": ["The cleavage of B2 NiAl on (1 1 0), with guests on Ni sites, 1 in 4 cells", "The cleavage of B2 NiAl on (1 1 0), with Ta on Ni sites"], "definition": "The guests lie in an ordered sheet at the cut. The work of separation is the energy to part the crystal at a cut, per unit area, and so is the sum of the two new faces' energies. The rigid one moves the two sides apart with no atom relaxed, and the traction is its slope with the opening. The relaxed work's change for each guest is the guest's energy on the new face less that in the crystal, which is the segregation energy in Rice and Wang's theory of embrittlement. A negative one weakens the crystal. The number of guests is fixed, as in a fast fracture, and every cell is neutral. The relaxed work takes them from their lowest form in the crystal to their lowest on a face, and the rigid one parts the crystal as it has relaxed around them. The rigid values are those of one cut. The cut one layer further along, or one that leaves the guests on the other half, can be weaker. Other defects of the same atoms in the crystal, such as an interstitial guest beside a vacancy, weren't searched, and may be lower. The z axis is the plane's normal, so a slab's upper face is (1 1 0).", "method": "r²SCAN in VASP 6.6.1 (a patched build), on 56 sites that are 14.2 Å thick, in a cell of 7.01 × 7.01 Å at 71°, with about 12.5 Å of vacuum once they're apart. The learned potential PET-MAD ranked the plane's cuts, of which r²SCAN's lowest was taken, and searched the clean faces for a reconstruction in this cell. It then relaxed the guest from the faces' outermost Ni sites, and from each sort of Ni site in the crystal, in 22 relaxations. r²SCAN relaxed the lowest forms, and every value and structure here is DFT's. In the crystal the plane's lattice and the cell's lean were held, and its height relaxed on the coarser mesh, so the traction at no opening isn't quite zero. Moments were tried with the guest in the crystal and on a face. In the guest's relaxations, the host's own atoms were given moments only on a face whose clean form has some. Proposed forms in which a layer peels off were left out, since in a metastable crystal they begin another phase. So were clean faces on which the search's heat or hard shakes had put an atom on another element's site, or sunk one metal below another, which takes diffusion. The slab's middle, with 8 of its atoms, was held as in the crystal. The rest was relaxed on 15 k-points, and the energy is on 36 k-points, with Methfessel–Paxton smearing of 0.2 eV and, where its faces differ, a dipole correction. A relaxation had that only if the slab has a gap and its two vacuum levels differ by over 1 eV. The closed cell has the same points in the plane, and its cut was opened by lengthening its third vector, with fewer points along that as it opens, which can move the curve's tail by up to 3% of the work. All values are from plane waves to 600 eV and the PAW datasets Ni_sv_GW, Al and Ta_sv_GW. Stresses were corrected for the basis's Pulay stress. Moments, parallel on each face, were tried on any d elements among the atoms that lose bonds. A magnetic state is given if it's over 4 meV lower, so where moments are just setting in, a traction can be too high by a few per cent of the peak. PBEsol, RPBE and r²SCAN+rVV10 repeated the key energies, and the traction at r²SCAN's peak, as single points on its structures, strained to their own lattices, but for r²SCAN+rVV10, which is on r²SCAN's. The other functionals had the starting moments of r²SCAN's magnetic states, and tried no others. Bader's charges are from critic2. Neighbours are listed out to 3.02 Å, or to 1.22 times the nearest one's distance if that is more, and gaps are those on the k-mesh. There is no spin–orbit coupling, zero-point motion or temperature.", "known_errors": "Values of this sort haven't been checked against measurements. In a few tests, a finer k-mesh, a thicker slab or single points in a second code, our DFT code, moved a guest's change in the relaxed work by about 0.01 eV, or under 1% of its cell's work. A harder search of 9 random cases moved none by over 0.01 eV. Those forms are included, but a face, or a guest on a site, may have a lower one too. The changes in the rigid work and the traction depend far more on the guest's form, and on how it lies to the cut: with N in AlN, two equally low forms give the first as 0.0 and −1.0 eV. ", "change_in_the_relaxed_work_eV_per_guest": {"r2SCAN": -1.0, "PBEsol": -0.89, "RPBE": -0.76, "r2SCAN+rVV10": -0.99}, "agreement_on_that_change": "The methods agree on the sign. They span 0.24 eV, or 26% of their mean size.", "change_in_the_relaxed_work_percent": {"r2SCAN": -9.7, "PBEsol": -8.4, "RPBE": -8.8, "r2SCAN+rVV10": -8.5}, "change_in_the_rigid_work_eV_per_guest": {"r2SCAN": -0.54, "PBEsol": -0.43, "RPBE": -0.39, "r2SCAN+rVV10": -0.53}, "change_in_the_peak_traction_percent": {"r2SCAN": -3.6, "PBEsol": -3.3, "RPBE": -2.7, "r2SCAN+rVV10": -3.3}, "agreement_on_the_traction's_change": "The methods agree on the sign. They span 0.9 percentage points, or 28% of their mean size.", "relaxed_work_of_separation_J_per_m2": {"with_guests": {"r2SCAN": 3.21, "PBEsol": 3.32, "RPBE": 2.63, "r2SCAN+rVV10": 3.69}, "clean": {"r2SCAN": 3.55, "PBEsol": 3.62, "RPBE": 2.88, "r2SCAN+rVV10": 4.03}}, "peak_traction_GPa": {"with_guests": {"r2SCAN": 27.0, "PBEsol": 26.1, "RPBE": 22.2, "r2SCAN+rVV10": 28.1}, "clean": {"r2SCAN": 28.0, "PBEsol": 27.0, "RPBE": 22.9, "r2SCAN+rVV10": 29.0}}, "cut": {"bonds_broken_in_the_cell": "16 Ni–Al of 2.48 Å, 8 Ni–Ni of 2.86 Å, 8 Al–Al of 2.86 Å", "outermost_atoms": "4 Ni + 4 Al on both faces", "gap_between_its_atomic_planes_ang": 2.02}, "perfect_crystal_r2SCAN": {"space_group": "Pm-3m (221)", "conventional_cell_to_which_the_indices_refer": {"a_ang": 2.86}, "atoms": [{"element": "Ni", "neighbours_ang": "8 Al at 2.477, 6 Ni at 2.860", "bader_charge_e": -1.86}, {"element": "Al", "neighbours_ang": "8 Ni at 2.477, 6 Al at 2.860", "bader_charge_e": 1.86}]}, "guest_in_the_crystal_r2SCAN": {"distance_from_the_cut's_middle_ang": 1.04, "neighbours_ang": "4 Al at 2.595, 4 Al at 2.630, 2 Ni at 2.795, 2 Ni at 2.869, 2 Ni at 2.886", "bader_charge_e": -1.45, "expansion_along_the_normal_ang": 0.14, "starts_on_the_coarser_mesh": [{"start": "one of the search's", "ended": "as the one given"}], "structure": {"cell_ang": [[5.721, -4.045, 0.0], [5.721, 4.045, 0.0], [0.0, -2.023, 14.299]], "atoms_ang": ["Ni 0.000 2.024 1.035", "Al -1.477 0.011 1.155", "Ni 0.000 4.053 3.040", "Al -1.424 2.033 3.090", "Ni 0.000 6.077 5.112", "Al -1.420 4.043 5.108", "Ni 0.000 8.082 7.144", "Al -1.437 6.069 7.129", "Ni 0.000 10.105 9.217", "Al -1.430 8.097 9.170", "Ni 0.000 12.134 11.222", "Al -1.428 10.108 11.212", "Al -1.482 12.028 13.274", "Ni 2.864 2.032 1.054", "Al 1.477 0.011 1.155", "Ni 2.859 4.047 3.109", "Al 1.424 2.033 3.090", "Ni 2.866 6.064 5.118", "Al 1.420 4.043 5.108", "Ni 2.866 8.094 7.138", "Al 1.437 6.069 7.129", "Ni 2.859 10.111 9.147", "Al 1.430 8.097 9.170", "Ni 2.864 12.127 11.203", "Al 1.428 10.108 11.212", "Ni 2.795 14.158 13.278", "Al 1.482 12.028 13.274", "Ni 5.721 2.038 1.029", "Al 4.293 0.005 1.044", "Ni 5.721 4.039 3.137", "Al 4.291 2.016 3.087", "Ni 5.721 6.056 5.132", "Al 4.284 4.045 5.127", "Ni 5.721 8.103 7.125", "Al 4.301 6.070 7.149", "Ni 5.721 10.119 9.120", "Al 4.297 8.080 9.166", "Ni 5.721 12.120 11.228", "Al 4.243 10.102 11.102", "Ni 5.721 14.158 13.278", "Al 4.239 12.243 13.283", "Ni 8.578 2.032 1.054", "Al 7.149 0.005 1.044", "Ni 8.582 4.047 3.109", "Al 7.151 2.016 3.087", "Ni 8.576 6.064 5.118", "Al 7.158 4.045 5.127", "Ni 8.576 8.094 7.138", "Al 7.141 6.070 7.149", "Ni 8.582 10.111 9.147", "Al 7.145 8.080 9.166", "Ni 8.578 12.127 11.203", "Al 7.198 10.102 11.102", "Ni 8.646 14.158 13.278", "Al 7.202 12.243 13.283", "Ta 0.000 14.158 13.278"]}}, "guest_on_a_face_r2SCAN": {"face": "upper", "height_over_the_host's_outermost_atom_ang": -0.01, "neighbours_ang": "2 Ni at 2.615, 6 Al at 2.692, 2 Ni at 2.961", "bader_charge_e": -0.3, "work_function_eV": {"upper_face": 4.61, "lower_face": 4.84}, "starts_on_the_coarser_mesh": [{"start": "one of the search's", "ended": "as the one given"}], "structure": {"cell_ang": [[5.721, -4.045, 0.0], [5.721, 4.045, 0.0], [0.0, 0.0, 24.6]], "atoms_ang": ["Ni 0.000 2.022 6.360", "Al -1.430 0.000 6.172", "Ni 0.000 4.050 8.300", "Al -1.428 2.022 8.262", "Ni 0.000 6.067 10.267", "Al -1.431 4.045 10.304", "Ni 0.000 8.090 12.318", "Al -1.431 6.067 12.318", "Ni 0.000 10.113 14.414", "Al -1.429 8.099 14.354", "Ni 0.000 12.124 16.425", "Al -1.467 10.113 16.396", "Al -1.509 11.930 18.586", "Ni 2.857 2.022 6.357", "Al 1.429 0.000 6.172", "Ni 2.860 4.045 8.299", "Al 1.428 2.022 8.262", "Ni 2.858 6.067 10.275", "Al 1.430 4.045 10.304", "Ni 2.860 8.090 12.318", "Al 1.430 6.067 12.318", "Ni 2.864 10.113 14.342", "Al 1.428 8.099 14.354", "Ni 2.860 12.135 16.386", "Al 1.467 10.113 16.396", "Ni 2.603 14.158 18.333", "Al 1.508 11.930 18.586", "Ni 5.721 2.022 6.355", "Al 4.291 -0.002 6.172", "Ni 5.721 4.040 8.300", "Al 4.288 2.022 8.257", "Ni 5.721 6.067 10.285", "Al 4.290 4.044 10.304", "Ni 5.721 8.090 12.318", "Al 4.290 6.067 12.318", "Ni 5.721 10.113 14.292", "Al 4.292 8.080 14.354", "Ni 5.721 12.146 16.425", "Al 4.307 10.113 16.284", "Ni 5.721 14.158 18.272", "Al 4.212 12.341 18.586", "Ni 8.584 2.022 6.357", "Al 7.150 -0.002 6.172", "Ni 8.581 4.045 8.299", "Al 7.153 2.022 8.257", "Ni 8.583 6.067 10.275", "Al 7.151 4.044 10.304", "Ni 8.581 8.090 12.318", "Al 7.151 6.067 12.318", "Ni 8.577 10.113 14.342", "Al 7.149 8.080 14.354", "Ni 8.581 12.135 16.386", "Al 7.134 10.113 16.284", "Ni 8.838 14.158 18.333", "Al 7.229 12.341 18.586", "Ta 0.000 14.158 18.578"]}}, "clean_slab_r2SCAN": {"work_function_eV": 4.87, "largest_move_from_the_crystal's_sites_ang": 0.11}, "rigid_opening_with_guests_r2SCAN": {"columns": ["opening_ang", "energy_J_per_m2", "traction_GPa"], "rows": ["0 | 0.0 | -0.18", "0.25 | 0.309 | 21.1", "0.45 | 0.795 | 26.5", "0.53 | 1.009 | 27.0", "0.65 | 1.331 | 26.2", "0.9 | 1.944 | 22.2", "1.4 | 2.781 | 12.0", "2.2 | 3.315 | 3.47", "apart | 3.557 | –"]}, "rigid_opening_clean_r2SCAN": {"columns": ["opening_ang", "energy_J_per_m2", "traction_GPa"], "rows": ["0 | 0.0 | 0.17", "0.25 | 0.322 | 21.9", "0.45 | 0.831 | 27.7", "0.52 | 1.025 | 28.0", "0.65 | 1.386 | 27.3", "0.9 | 2.027 | 23.4", "1.4 | 2.935 | 13.7", "2.2 | 3.5 | 3.41", "apart | 3.744 | –"]}, "run_times": ["r²SCAN relaxation of the crystal, in VASP (2 atoms): 230 s on 16 vCPUs (AMD EPYC).", "a search of cuts and their faces on the learned potential PET-MAD (14 atoms): 77 s on 16 vCPUs (AMD EPYC).", "r²SCAN relaxation of a slab, in VASP (14 atoms): 1,736 s on 16 vCPUs (AMD EPYC).", "r²SCAN trial of moments, in VASP (14 atoms): 523 s on 16 vCPUs (AMD EPYC).", "r²SCAN relaxation of a slab, from a shake, in VASP (14 atoms): 1,610 s on 16 vCPUs (AMD EPYC).", "a search of faces in a wider cell on the learned potential PET-MAD (56 atoms): 253 s on 16 vCPUs (Intel Xeon).", "r²SCAN relaxation of a slab, in VASP, 4 runs (56 atoms): 1,291 to 6,990 s each on 32 vCPUs (AMD EPYC).", "r²SCAN trial of moments, in VASP, 3 runs (56 atoms): 3,621 to 5,514 s each on 32 vCPUs (AMD EPYC, Intel Xeon).", "r²SCAN relaxation of a slab, from a shake, in VASP (56 atoms): 6,139 s on 32 vCPUs (AMD EPYC).", "a search of a guest's sites on the learned potential PET-MAD (56 atoms): 114 s on 16 vCPUs (AMD EPYC).", "r²SCAN single point of the closed cell, in VASP, 3 runs (56 atoms): 1,421 to 4,507 s each on 32 vCPUs (AMD EPYC, Intel Xeon).", "r²SCAN single point of a slab, in VASP, 4 runs (56 atoms): 3,327 to 11,901 s each on 32 vCPUs (AMD EPYC, Intel Xeon).", "r²SCAN single point of a partly opened cut, in VASP, 14 runs (56 atoms): 2,170 to 10,158 s each on 32 vCPUs (AMD EPYC, Intel Xeon).", "PBEsol relaxation of the crystal, in VASP (2 atoms): 21 s on 16 vCPUs (AMD EPYC).", "PBEsol single point of the closed cell, in VASP, 2 runs (56 atoms): 2,658 to 3,093 s each on 32 vCPUs (Intel Xeon).", "PBEsol single point of a slab, in VASP, 4 runs (56 atoms): 1,531 to 3,290 s each on 32 vCPUs (AMD EPYC).", "PBEsol single point of a partly opened cut, in VASP, 2 runs (56 atoms): 1,914 to 2,401 s each on 32 vCPUs (AMD EPYC, Intel Xeon).", "RPBE relaxation of the crystal, in VASP (2 atoms): 35 s on 16 vCPUs (AMD EPYC).", "RPBE single point of the closed cell, in VASP, 2 runs (56 atoms): 1,835 to 4,680 s each on 32 vCPUs (AMD EPYC, Intel Xeon).", "RPBE single point of a slab, in VASP, 4 runs (56 atoms): 2,106 to 4,503 s each on 32 vCPUs (AMD EPYC, Intel Xeon).", "RPBE single point of a partly opened cut, in VASP, 2 runs (56 atoms): 2,249 to 2,676 s each on 32 vCPUs (AMD EPYC, Intel Xeon).", "r²SCAN+rVV10 single point of the closed cell, in VASP, 2 runs (56 atoms): 1,613 to 3,634 s each on 32 vCPUs (AMD EPYC, Intel Xeon).", "r²SCAN+rVV10 single point of a slab, in VASP, 4 runs (56 atoms): 2,456 to 5,220 s each on 32 vCPUs (AMD EPYC, Intel Xeon).", "r²SCAN+rVV10 single point of a partly opened cut, in VASP, 2 runs (56 atoms): 2,231 to 5,481 s each on 32 vCPUs (AMD EPYC).", "r²SCAN relaxation of the crystal with its guest, in VASP, 2 runs (56 atoms): 1,016 to 6,084 s each on 32 vCPUs (AMD EPYC)."]}